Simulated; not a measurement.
{"material": "Pm-3m CuAu₃(110) on I-42d CuGaSe₂(110)", "family": "metals on semiconductors and insulators", "design": {"substrate": "CuGaSe2", "film": "CuAu3", "fit": 1}, "method": "One abrupt interface between two stoichiometric slabs in vacuum, at 0 K, with the film strained to the substrate. Indices are on the axes of each space group's standard setting. Each crystal was relaxed beforehand in r²SCAN+rVV10 in VASP. The learned potential PET-MAD ranked its faces and endings, and with D3 chose the arrangement, and but for magnetic metals and some other magnets set the film's thinning and inner displacements and each slab's far face, which DFT holds as they are. r²SCAN+rVV10 in our DFT code (PAW, 480 eV, dipole correction) relaxed up to 6 Å on each side of the interface, and the same atoms of each slab alone, for up to three pairs of endings. The values are those of the pair with the highest work of separation less the cost of its two cuts, which is the potential's less what the bare slabs gain in DFT. Band edges are those of the unstrained bulk crystals in HSE06, plus any spin–orbit shift from r²SCAN in VASP, lined up by the atoms' potentials in each slab's middle, and followed to the interface along any field there.", "check_against_measurements": {"summary": "The barriers were compared with published measurements on 249 pairs, whatever face was measured and with a pair's two barriers related by its measured gap, and were 0.45 eV off for electrons and 0.53 for holes (root mean square), with the largest misses on wide gaps. Their differences between two substrates under one metal beat predicting none, though for electrons only narrowly without the gaps of over 5 eV, but those between two metals on one substrate didn't: they were 0.44 eV off against 0.38, though 70% of those measured at 0.2 eV or more had the right sign. The works were compared with those of 62 pairs, mostly from liquid drops on ceramics or glass and then raised by 28% (the median by which the solid metals' calculated surface energies exceed their liquids' measured surface tensions), and were 0.76 J/m² too high on average, most of all on nitrides, SiC and diamond, and their differences were worse than predicting none (1.04 against 0.54 J/m²). The dipole is unchecked. Where two metals' barriers were calculated to differ by 0.65 eV or more, the measured difference was typically a third of that, so a ranking of metals is the calculation's, and may not hold in real contacts. The 25 electron barriers that were calculated at 0.6 eV or less, with 1.5 eV or more for holes, were 0.5 eV too low on average. About a fifth of the library was added after this comparison: most of its magnets, ordered alloys and semimetals, every crystal of over 24 atoms, and those with Pr, Nd or a noble gas. Eleven electron barriers with those metals, seven of them Cr's, were then 0.77 eV off, or 0.43 without Cr on BN, which was 2.2 eV too low. Three more were stopped unfinished.", "properties": {"electron barrier": {"bar": "missed, with an error in a change of substrate of 0.63 eV, against a bar of 0.40 and 1.31 for predicting no change", "least_change_taken_as_resolved": "0.65 eV"}, "hole barrier": {"bar": "missed, with an error in a change of substrate of 0.80 eV, against a bar of 0.40 and 1.71 for predicting no change", "least_change_taken_as_resolved": "0.8 eV"}}, "failed": {"a barrier's change between two metals on one substrate": "an error of 0.44 eV, against a bar of 0.40 and 0.38 for predicting no change", "work of separation": "an error in a change of 1.04 J/m², against a bar of 0.45 and 0.54 for predicting no change"}}, "known_limit": "Against measurements of liquid metals on crystals with a gap, this method's works of separation did worse than predicting no change. They are those of ideal, clean faces, and can be many times the measured ones, above all on diamond, SiC and nitrides. Our DFT code often warns that a k-mesh, which is shifted off Γ, lacks the crystal's symmetry. For 107 bulk crystals with that warning, the HSE06 gaps were within 0.1 eV of VASP's. Its effect on the slabs is untested.", "warnings": ["Nothing tests how far the two crystals would react in time, or whether this interface could be grown. Other faces, endings or oxygen contents can give very different values."], "substrate": {"formula": "CuGaSe2", "space_group": "I-42d", "lattice_lengths_A": [5.594, 5.594, 11.04], "face": "(110)", "cells_in_the_ending": 1, "outer_planes_before_relaxing": "CuGaSe₂, CuGaSe₂ at 2.0 Å", "on_the_relaxed_bare_face": "each element's outermost atom lies at a depth of 0.0 Å for Se, 0.9 Å for Ga and 0.9 Å for Cu", "hse06_gap_eV": 1.36, "r2scan_rvv10_gap_without_spin_orbit_coupling_eV": 0.59, "spin_orbit_coupling_included": true, "bare_ionisation_energy_eV": 5.59, "bare_electron_affinity_eV": 4.23}, "film": {"formula": "CuAu3", "space_group": "Pm-3m", "lattice_lengths_A": [3.999, 3.999, 3.999], "face": "(110)", "cells_in_the_ending": 1, "outer_planes_before_relaxing": "CuAu, Au₂ at 1.4 Å, CuAu at 2.8 Å", "on_the_relaxed_bare_face": "each element's outermost atom lies at a depth of 0.0 Å for Au and 0.2 Å for Cu", "note": "The lattice lengths are the unstrained crystal's, and the bare levels the strained film's.", "bare_work_function_eV": 4.81}, "fit": "2 cells of CuAu₃(110) on 1 of CuGaSe₂(110), with [1-1-1] along [1-11], in 43.7 Å² and 88 atoms; the film is strained by −1.1% and −2.4% in the plane and +2.6% along its normal", "values": {"electron_barrier_eV": 0.66, "hole_barrier_eV": 0.7, "work_of_separation_J_per_m2": 1.34, "shortest_distance_across_A": 2.31, "interface_dipole_eV": -0.09}, "standard_errors": {"work_of_separation_J_per_m2": 0.04, "electron_barrier_eV": 0.04, "hole_barrier_eV": 0.04, "interface_dipole_eV": 0.03, "shortest_distance_across_A": 0.1}, "definitions": {"electron_barrier_eV": "The substrate's conduction edge less the Fermi level.", "hole_barrier_eV": "The Fermi level less the substrate's valence edge.", "work_of_separation_J_per_m2": "The energy to part the interface into two relaxed slabs, with the film still strained.", "shortest_distance_across_A": "The shortest distance between an atom of the substrate and one of the film.", "interface_dipole_eV": "How far joining raises the film's levels against the substrate's, from where a common vacuum level puts them.", "standard_errors": "Rough allowances for tied endings, a field in a slab, charge in r²SCAN's bands or a semimetal's gap on the k-mesh. They aren't statistical, and leave out the method's own error."}, "search": ["the learned potential PET-MAD, with D3's dispersion, relaxed 32 placings of 3 pairs of endings, and has a work of separation of 1.40 J/m² for this one", "CuGaSe₂ ends, before relaxing and in one cell of its face, in CuGaSe₂, CuGaSe₂ at 2.0 Å", "CuAu₃ ends, before relaxing and in one cell of its face, in CuAu, Au₂ at 1.4 Å, CuAu at 2.8 Å"], "other_endings": ["in the same DFT with CuAu₃ ending in Au, CuAu at 1.4 Å, Au₂ at 2.8 Å (the cut goes through a plane of Au₂, and leaves it partly filled, with Au), which ranks 0.03 J/m² behind: electron barrier 0.74 eV, hole barrier 0.63 eV, dipole −0.03 eV and work of separation 1.42 J/m², with a bare work function of 4.94 eV for CuAu₃ and Au–Ga nearest across (its joined cell's furthest atom, of Au, moved 0.34 Å)", "in the same DFT with CuAu₃ ending in Au₂, CuAu at 1.4 Å, Au₂ at 2.8 Å, which ranks 0.25 J/m² behind: electron barrier 0.66 eV, hole barrier 0.70 eV, dipole +0.30 eV and work of separation 1.10 J/m², with a bare work function of 5.20 eV for CuAu₃ and Au–Ga nearest across (its joined cell's furthest atom, of Cu, moved 0.31 Å)", "another pair of endings ties with the first, in this ranking or in the potential's alone, so its values could have come first"], "bonding": "shortest distance across 2.31 Å (Cu–Se, the film's atom first); contacts within 1.17 times their covalent radii and 0.7 Å of both atoms' shortest: Cu–Se 4.6 per nm² at 2.31–2.33 Å, Au–Cu 6.9 per nm² at 2.63–2.82 Å, Au–Ga 4.6 per nm² at 2.65–2.66 Å", "structure": {"cell_A": [[6.791, 0.0, 0.0], [-2.183, 6.431, 0.0], [0.0, 0.0, 50.4]], "symbols": "Se Cu Ga Se Se Cu Ga Se Se Cu Ga Se Se Cu Ga Se Se Cu Ga Se Se Cu Ga Se Se Cu Ga Se Se Cu Ga Se Se Cu Ga Se Se Cu Ga Se Se Cu Ga Se Se Cu Ga Se Au Au Cu Au Au Au Cu Au Au Au Cu Au Au Au Cu Au Au Au Cu Au Au Au Cu Au Au Au Cu Au Au Au Cu Au Au Au Cu Au Au Au Cu Au", "substrate_atoms": 48, "positions_from_the_learned_potential_A": [[-1.15, 5.7, 7.09], [5.3, 3.41, 7.69], [3.08, 0.39, 7.66], [3.39, 2.47, 6.74], [0.1, 2.42, 9.1], [2.5, 3.03, 8.89], [6.72, 0.0, 9.08], [2.31, 5.52, 9.09], [3.44, 2.4, 11.03], [1.21, 6.42, 11.04], [-1.07, 3.23, 11.05], [-1.07, 5.65, 11.07], [2.34, 5.64, 13.02], [6.79, 0.0, 13.03], [2.3, 3.22, 13.03], [0.02, 2.4, 13.05], [-1.07, 5.61, 15.0], [5.7, 3.22, 15.01], [3.4, 0.0, 15.01], [3.43, 2.42, 15.03], [0.04, 2.42, 16.97], [2.3, 3.22, 16.99], [6.79, 0.0, 16.99], [2.33, 5.61, 17.0], [3.42, 2.4, 18.95], [3.4, 0.0, 18.97], [5.7, 3.22, 18.97], [-1.05, 5.64, 18.98], [2.34, 5.64, 20.93], [6.79, 0.0, 20.94], [2.3, 3.22, 20.94], [0.02, 2.4, 20.96], [-1.07, 5.61, 22.91], [5.7, 3.22, 22.92], [3.4, 0.0, 22.92], [3.43, 2.42, 22.94], [0.05, 2.43, 24.85], [2.32, 3.17, 24.93], [0.02, 0.01, 24.93], [2.35, 5.57, 24.87], [3.42, 2.34, 26.86], [1.15, 6.4, 26.75], [5.63, 3.24, 26.78], [-1.1, 5.65, 26.98], [2.33, 5.57, 28.68], [6.72, 0.03, 29.19], [2.49, 3.12, 29.02], [0.09, 2.39, 28.66], [4.22, 1.87, 43.65], [1.91, 3.53, 43.66], [1.96, 5.92, 42.34], [4.21, 4.31, 42.29], [1.94, 3.5, 40.78], [4.17, 1.9, 40.77], [4.21, 4.31, 39.34], [1.96, 5.92, 39.36], [4.18, 1.9, 37.89], [1.93, 3.51, 37.89], [1.96, 5.92, 36.44], [4.21, 4.31, 36.44], [1.94, 3.51, 35.01], [4.18, 1.9, 35.02], [4.21, 4.32, 33.55], [1.97, 5.92, 33.56], [4.17, 1.91, 32.11], [1.93, 3.49, 32.09], [1.93, 5.96, 30.92], [4.24, 4.26, 30.64], [-0.27, 5.09, 43.65], [6.39, 0.31, 43.66], [-0.34, 2.7, 42.34], [1.91, 1.09, 42.29], [6.43, 0.29, 40.78], [-0.32, 5.12, 40.77], [1.9, 1.1, 39.34], [-0.34, 2.7, 39.36], [-0.31, 5.12, 37.89], [6.42, 0.29, 37.89], [-0.34, 2.7, 36.44], [1.9, 1.1, 36.44], [6.43, 0.28, 34.99], [-0.3, 5.11, 35.01], [1.9, 1.09, 33.56], [-0.34, 2.7, 33.57], [-0.32, 5.13, 32.06], [6.45, 0.29, 32.03], [-0.41, 2.74, 30.92], [1.99, 1.08, 30.62]], "relaxed_positions_A": [[-1.15, 5.7, 7.09], [5.3, 3.41, 7.69], [3.08, 0.39, 7.66], [3.39, 2.47, 6.74], [0.1, 2.42, 9.1], [2.5, 3.03, 8.89], [6.72, 0.0, 9.08], [2.31, 5.52, 9.09], [3.44, 2.4, 11.03], [1.21, 6.42, 11.04], [-1.07, 3.23, 11.05], [-1.07, 5.65, 11.07], [2.34, 5.64, 13.02], [6.79, 0.0, 13.03], [2.3, 3.22, 13.03], [0.02, 2.4, 13.05], [-1.07, 5.61, 15.0], [5.7, 3.22, 15.01], [3.4, 0.0, 15.01], [3.43, 2.42, 15.03], [0.04, 2.42, 16.97], [2.3, 3.22, 16.99], [6.79, 0.0, 16.99], [2.33, 5.61, 17.0], [3.42, 2.4, 18.95], [3.4, 0.0, 18.97], [5.7, 3.22, 18.97], [-1.05, 5.64, 18.98], [2.34, 5.64, 20.93], [6.79, 0.0, 20.94], [2.3, 3.22, 20.94], [0.02, 2.4, 20.96], [-1.07, 5.61, 22.91], [5.7, 3.22, 22.92], [3.4, 0.0, 22.92], [3.43, 2.42, 22.94], [0.05, 2.42, 24.84], [2.32, 3.18, 24.93], [0.02, 0.0, 24.93], [2.35, 5.58, 24.88], [3.41, 2.35, 26.87], [1.16, 6.41, 26.75], [5.64, 3.24, 26.77], [-1.09, 5.65, 26.98], [2.33, 5.58, 28.68], [6.72, 0.02, 29.21], [2.48, 3.14, 29.03], [0.09, 2.39, 28.67], [4.21, 1.88, 43.63], [1.9, 3.53, 43.64], [1.96, 5.92, 42.32], [4.21, 4.31, 42.27], [1.94, 3.51, 40.76], [4.17, 1.91, 40.75], [4.2, 4.32, 39.32], [1.96, 5.92, 39.34], [4.18, 1.91, 37.87], [1.93, 3.51, 37.87], [1.96, 5.92, 36.42], [4.21, 4.32, 36.42], [1.94, 3.51, 34.98], [4.19, 1.9, 35.01], [4.21, 4.33, 33.56], [1.97, 5.92, 33.55], [4.16, 1.92, 32.13], [1.92, 3.5, 32.06], [1.92, 5.98, 30.92], [4.24, 4.27, 30.66], [-0.27, 5.09, 43.63], [6.39, 0.32, 43.64], [-0.34, 2.71, 42.32], [1.9, 1.1, 42.27], [6.42, 0.29, 40.76], [-0.32, 5.12, 40.75], [1.9, 1.1, 39.32], [-0.34, 2.71, 39.34], [-0.31, 5.12, 37.87], [6.42, 0.3, 37.87], [-0.34, 2.71, 36.42], [1.9, 1.1, 36.42], [6.43, 0.29, 34.97], [-0.3, 5.11, 35.01], [1.9, 1.09, 33.57], [-0.34, 2.71, 33.56], [-0.33, 5.14, 32.07], [6.44, 0.31, 32.0], [-0.43, 2.76, 30.91], [1.98, 1.08, 30.63]], "largest_force_eV_per_A": 0.03}, "run_times": ["structure search with the learned potential PET-MAD and D3 (88 atoms): 186 s on 16 vCPUs (AMD EPYC).", "r²SCAN+rVV10 potentials and edges of a bulk crystal in our DFT code (8 atoms): 7 s on 16 vCPUs (AMD EPYC).", "HSE06 band edges of a bulk crystal in our DFT code (8 atoms): 14 s on 16 vCPUs (AMD EPYC).", "r²SCAN+rVV10 relaxation of a slab in our DFT code, 7 runs (40 to 88 atoms): 57 to 1,128 s each on 16 vCPUs (Intel Xeon).", "r²SCAN+rVV10 single point of a slab in our DFT code, 7 runs (40 to 88 atoms): 69 to 454 s each on 16 vCPUs (Intel Xeon)."]}